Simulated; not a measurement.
{"property": "how strain changes a point defect's energies", "host": "wurtzite GaN", "formula": "GaN", "defect": "B on a site of Ga paired with Zn on a site of Ga", "symbol": "B_Ga–Zn_Ga", "method": "Plane-wave PAW DFT, in a supercell of 300 sites with one k-point at Γ, Gaussian smearing of 0.01 eV and no symmetry, at 0 K and without vibrations, dispersion or spin–orbit coupling. Each charge starts from its own lowest site, structure and spin, which a search of many sites, rebonded shapes and random moves had found in r²SCAN and HSE06, without strain and with an older build. HSE06 relaxed the atoms to 0.005 eV/Å without strain, and to 0.01 at each strain of the series. DD-r²SCAN and r²SCAN each moved the atoms again, without strain. Each method has its own lattice and elastic constants, and its cutoff's middle is 510 eV in HSE06, 570 eV in DD-r²SCAN and 570 eV in r²SCAN. DD-r²SCAN is a dielectric-dependent global hybrid on r²SCAN, whose 18.4% of exact exchange is the inverse of r²SCAN's optical permittivity. G₀W₀ gives only the slope of the host's gap, on r²SCAN's orbitals and lattice and among 6×6×2 k-points, and warned that its gap or screening isn't converged. Each relaxed cell was searched for lower electronic states, with an open shell's net spin held. A strained one starts from the unstrained structure and magnetic order, so another form may come lower under strain. Dipoles come from the stress less the perfect supercell's, averaged over the defect's own symmetry. Charged formation energies have Kumagai and Oba's correction, with r²SCAN's static permittivity and its slope in the strain. Their dipoles take the band edge's own slope, in place of the program's estimated offset.", "known_error": "Against measurements, and as a share of their mean size, HSE06 missed the volumes of 12 dopants in Si, Ge, GaAs and diamond by 20% on average, the pressure shifts of 16 levels in Si, Ge, GaAs and InP by 19%, and the traceless dipoles of 6 defects in Si and diamond by 26%, with every clear sign right. Most of those levels' shifts are largely the band's own. No other host was checked, and so no oxide or nitride.", "definitions": "Strain and stress are positive in tension. The conventional cell's a lies along x and its b in the plane of x and y, and tensors are listed as xx, yy, zz, yz, xz and xy. The elastic dipole is minus the formation energy's slope in the strain, with the atoms' chemical potentials fixed. The relaxation volume is that energy's slope in the pressure, where 1 Å³ is 6.24 meV/GPa. It's the crystal's change of volume at a fixed number of sites. An atom's listed neighbours are only its nearest, and may leave out bonds that are over about a tenth longer. A charged defect's values depend on where its electrons go, and have the Fermi level tied to the valence band's top unless they name the conduction band. Where a strain splits either edge, dipoles and slopes take its mean, while the series takes the highest valence state and the lowest conduction one. Under biaxial strain the crystal is a film on the named plane with a free face, and under uniaxial stress a bar along the named direction with free sides, both by linear elasticity. Slopes are for the printed orientation under each equivalent plane or direction. The series takes at each sign the one that lowers the energy most, as if the defect could turn. Each charge is oriented and turned by itself, so the difference of two charges' printed slopes needn't be a level's. The values hold only for the printed form and its copies under the host's symmetry. Any form on an unlike site or along an unlike bond (basal instead of along c, or the reverse) wasn't strained, though it can lie close in energy and have slopes of the other sign.", "notes": [], "host_crystal": {"space_group": "P6_3mc", "a_b_c_Å": {"HSE06": [3.185, 3.185, 5.178], "DD-r²SCAN": [3.171, 3.171, 5.157], "r²SCAN": [3.184, 3.184, 5.184]}, "volume_per_atom_Å3": {"HSE06": 11.37, "DD-r²SCAN": 11.23, "r²SCAN": 11.38}, "bulk_modulus_GPa": {"HSE06": 199, "DD-r²SCAN": 209, "r²SCAN": 196}, "elastic_constants_in_HSE06_GPa": {"C11": 368, "C12": 134, "C13": 96, "C33": 402, "C44": 101, "C66": 117}, "band_gap_eV": {"HSE06": 3.22, "DD-r²SCAN": 3.81, "r²SCAN": 2.37}, "gap_under_pressure_meV_per_GPa": {"HSE06": 38.6, "DD-r²SCAN": 37.6, "r²SCAN": 35.7, "G₀W₀": 46.2}, "dipole_to_add_per_unit_charge_for_the_conduction_band_in_HSE06_eV": [5.9, 5.9, 11.2, 0.0, 0.0, 0.0]}, "states": [{"charge": 0, "net_spin_μB": 1, "structure_in_HSE06": {"point_group_within_0.04_Å": "1", "in_words": "One Zn has 4 N at 2.01 to 2.14 Å, and lies on a site of Ga, which in the perfect crystal has 4 neighbours at a mean 1.95 Å. One B has 3 N at 1.49 to 1.54 Å, and lies 0.54 Å from a site of Ga, which in the perfect crystal has 4 neighbours at a mean 1.95 Å. The host's other largest moves are N by 0.37 Å and N by 0.32 Å. The largest moments, in μB, are 0.73 on N.", "nearest_atoms_Å": ["Zn 1.01 1.23 -0.07", "B -1.01 -1.23 0.07", "N -0.69 0.05 -0.61", "N -1.97 -2.22 -0.60", "N -0.66 -1.42 1.56", "N 1.03 1.30 1.94", "N 2.69 0.35 -0.76", "N 1.02 3.15 -0.74", "N 1.28 -2.52 -0.83"]}, "Bader_charges_and_volumes_in_HSE06": "Zn +1.13 e and 10.6 Å³; B +2.22 e and 2.2 Å³; the perfect host's Ga +1.69 e and 9.1 Å³; the perfect host's N -1.69 e and 13.7 Å³", "elastic_dipole_eV": {"HSE06": [-2.4, -6.0, -9.3, 2.3, -4.2, -2.5], "DD-r²SCAN": [-2.6, -6.1, -9.5, 2.3, -4.2, -2.4], "r²SCAN": [-3.7, -6.5, -9.6, 2.1, -4.0, -2.0]}, "relaxation_volume_Å3": {"HSE06": -4.8, "DD-r²SCAN": -4.7, "r²SCAN": -5.4}, "slopes_of_the_formation_energy": {"meV_per_%_of_biaxial_strain": {"(0 0 1)": {"HSE06": 39, "DD-r²SCAN": 42, "r²SCAN": 57}}, "meV_per_%_of_strain_under_uniaxial_stress": {"[1 0 0]": {"HSE06": -10, "DD-r²SCAN": -9, "r²SCAN": 0}, "[1 1 0]": {"HSE06": 53, "DD-r²SCAN": 53, "r²SCAN": 52}, "[0 1 0]": {"HSE06": -3, "DD-r²SCAN": -2, "r²SCAN": 5}}}}, {"charge": -1, "net_spin_μB": 0, "structure_in_HSE06": {"point_group_within_0.1_Å": "1", "in_words": "One Zn has 4 N at 2.01 to 2.09 Å, and lies on a site of Ga, which in the perfect crystal has 4 neighbours at a mean 1.95 Å. One B has 4 N at 1.59 to 1.69 Å, and lies on a site of Ga, which in the perfect crystal has 4 neighbours at a mean 1.95 Å. The host's other largest moves are N by 0.34 Å.", "nearest_atoms_Å": ["Zn 0.79 1.34 0.01", "B -0.79 -1.34 -0.01", "N -0.83 0.16 -0.56", "N -2.15 -2.17 -0.54", "N 0.59 -2.14 -0.55", "N -0.78 -1.35 1.68", "N 2.48 0.46 -0.66", "N 0.83 1.41 2.03", "N 0.81 3.28 -0.65"]}, "Bader_charges_and_volumes_in_HSE06": "Zn +1.12 e and 10.5 Å³; B +2.18 e and 2.1 Å³", "elastic_dipole_eV": {"HSE06": [-15.4, -14.8, -12.6, 0.3, -0.2, 1.0], "DD-r²SCAN": [-15.6, -15.1, -12.7, 0.3, -0.2, 1.0], "r²SCAN": [-15.5, -14.9, -12.4, 0.3, -0.2, 1.0]}, "relaxation_volume_Å3": {"HSE06": -11.5, "DD-r²SCAN": -11.1, "r²SCAN": -11.6}, "relaxation_volume_with_the_Fermi_level_at_the_conduction_band_Å3": {"HSE06": -17.7, "DD-r²SCAN": -17.1, "r²SCAN": -17.4}, "slopes_of_the_formation_energy": {"meV_per_%_of_biaxial_strain": {"(0 0 1)": {"HSE06": 241, "DD-r²SCAN": 245, "r²SCAN": 246}}, "meV_per_%_of_strain_under_uniaxial_stress": {"[1 0 0]": {"HSE06": 86, "DD-r²SCAN": 86, "r²SCAN": 87}, "[1 1 0]": {"HSE06": 69, "DD-r²SCAN": 69, "r²SCAN": 70}, "[0 1 0]": {"HSE06": 91, "DD-r²SCAN": 92, "r²SCAN": 92}}}}], "levels": [{"transition": "(0/-1)", "above_the_valence_band_eV": {"HSE06": 0.59, "DD-r²SCAN": 0.88, "r²SCAN": 0.13}, "growth_of_its_distance_from_the_valence_band_meV_per_GPa": {"HSE06": -42, "DD-r²SCAN": -40, "r²SCAN": -39}, "growth_of_its_distance_from_the_conduction_band_meV_per_GPa": {"HSE06": 80, "DD-r²SCAN": 78, "r²SCAN": 75}}], "agreement_of_the_methods": "Each of the defect's volumes and slopes has 3 methods. Of the 12 that aren't close to zero, they differ on the sign of 1 (the uniaxial slope for the charge 0 on [1 0 0]), and their range is a median 4% of the largest size. They agree on the order of the charges' volumes.", "series_in_HSE06": {"hydrostatic_pressure": {"volume_change_%": [-1.5, 0.0, 1.5], "pressure_GPa": [3.09, 0.0, -2.88], "band_gap_eV": [3.341, 3.225, 3.11], "charge_0": {"change_in_formation_energy_meV": [-95, 0, 83], "mean_distance_from_Zn_to_its_4_nearest_N_Å": [2.038, 2.051, 2.065], "mean_distance_from_B_to_its_3_nearest_N_Å": [1.515, 1.521, 1.526]}, "charge_-1": {"change_in_formation_energy_meV": [-220, 0, 208], "mean_distance_from_Zn_to_its_4_nearest_N_Å": [2.03, 2.043, 2.055], "mean_distance_from_B_to_its_4_nearest_N_Å": [1.652, 1.661, 1.671]}, "(0/-1)_above_the_valence_band_eV": [0.469, 0.594, 0.719]}, "biaxial_strain_on_(0 0 1)": {"strain_%": [-2.0, -1.0, 0.0, 1.0, 2.0], "stress_GPa": [-9.77, -4.71, 0.0, 4.37, 8.4], "volume_change_per_unit_strain": 1.52, "band_gap_eV": [3.321, 3.282, 3.225, 3.094, 2.944], "rise_of_the_valence_top_beyond_its_mean_slope_meV": [15, 4, 0, 62, 137], "charge_0": {"change_in_formation_energy_meV": [-139, -54, 0, 25, 23], "mean_distance_from_Zn_to_its_4_nearest_N_Å": [2.019, 2.035, 2.051, 2.069, 2.087], "mean_distance_from_B_to_its_3_nearest_N_Å": [1.514, 1.517, 1.521, 1.524, 1.527]}, "charge_-1": {"change_in_formation_energy_meV": [-531, -254, 0, 171, 312], "mean_distance_from_Zn_to_its_4_nearest_N_Å": [2.015, 2.029, 2.043, 2.057, 2.072], "mean_distance_from_B_to_its_4_nearest_N_Å": [1.644, 1.653, 1.661, 1.67, 1.679]}, "(0/-1)_above_the_valence_band_eV": [0.203, 0.395, 0.594, 0.74, 0.883]}, "uniaxial_stress_along_[1 0 0]_unless_another_is_named": {"strain_%": [-1.0, 0.0, 1.0], "stress_GPa": [-3.15, 0.0, 3.02], "volume_change_per_unit_strain": 0.52, "band_gap_eV": [3.206, 3.225, 3.166], "rise_of_the_valence_top_beyond_its_mean_slope_meV": [39, 0, 36], "charge_0": {"direction": ["[1 1 0]", null, "[1 0 0]"], "change_in_formation_energy_meV": [-55, 0, -16], "mean_distance_from_Zn_to_its_4_nearest_N_Å": [2.044, 2.051, 2.057], "mean_distance_from_B_to_its_3_nearest_N_Å": [1.518, 1.521, 1.521]}, "charge_-1": {"direction": ["[0 1 0]", null, "[1 1 0]"], "change_in_formation_energy_meV": [-132, 0, 32], "mean_distance_from_Zn_to_its_4_nearest_N_Å": [2.039, 2.043, 2.049], "mean_distance_from_B_to_its_4_nearest_N_Å": [1.658, 1.661, 1.664]}, "(0/-1)_above_the_valence_band_eV": [0.517, 0.594, 0.642]}}, "run_times": ["HSE06 relaxation and search for lower states of the perfect supercell, in the DFT code (300 atoms): 44 s on one H100.", "HSE06 relaxation and search for lower states, in the DFT code, 2 runs (300 atoms): 47 to 54 s each on one H100.", "HSE06 relaxations and searches for lower states under strain of the perfect supercell, in the DFT code, 5 runs (300 atoms): 83 to 145 s each on one H200.", "HSE06 relaxations and searches for lower states under strain, in the DFT code, 2 runs (300 atoms): 324 to 331 s each on one H100.", "DD-r²SCAN relaxation and search for lower states of the perfect supercell, in the DFT code (300 atoms): 58 s on one H200.", "DD-r²SCAN relaxation and search for lower states, in the DFT code, 2 runs (300 atoms): 62 to 74 s each on one H100.", "r²SCAN relaxation and search for lower states of the perfect supercell, in the DFT code (300 atoms): 103 s on 32 vCPUs (AMD EPYC).", "r²SCAN relaxation and search for lower states, in the DFT code, 2 runs (300 atoms): 127 to 228 s each on 32 vCPUs (AMD EPYC 9755)."]}